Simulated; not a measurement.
{"film": "amorphous In–Ga–Zn oxide (In:Ga:Zn = 1:1:4)", "defect": "one F in place of an O", "series": "F atoms in place of O in amorphous In–Ga–Zn oxide (In:Ga:Zn = 1:1:4), from site to site", "method": "Plane-wave PAW DFT in our DFT code, at the one k-point (¼, ¼, ¼) and at the film's own fixed lattice. r²SCAN found the structures, with the middle of a smooth cutoff at 330 eV in the searches and then at 540 eV. HSE06, DD-PBE0 and HISS are single points at those structures, at 510 eV. DD-PBE0 has 1/ε∞ = 0.272 of exact exchange, by the film's calculated ε∞, and HISS is a double range-separated hybrid. An even number of electrons was relaxed without spin, and then tested for a lower magnetic state in r²SCAN, but not in the hybrids. \"HSE06, relaxed\" is no single point, but has each structure converged again in HSE06. At each charge DFT relaxed starting structures about the site. Where a first round of those gave a form of the wanted sort, with an even number of electrons, a learned potential proposed more. The lowest form of that sort was taken, which needn't be the lowest in the cell. Where hops were searched, it then settled, step by step, into any lower minimum that it reaches with its charge kept, either over less than 0.2 eV or, if that minimum is no hop away, by a way no higher than its lowest hop. The film wasn't annealed about it. At +1 it's the ion F⁻ at the chosen O's site, or within 2.5 Å of it. At −1, r²SCAN searched for a form that traps two further electrons on metals, of which one lies within 4.2 Å of that site or of the ion. Where there is none, or the level (+1/−1) lies over the conduction edge, it's a shallow donor as far as this search shows, and any such trap is at most metastable. Its starts had the ion at or beside its site, so that form and level are for an ion that has had no time to diffuse away. Parting into a neutral vacancy and a distant ion is often lower, and is estimated apart, where both were calculated. That adds the vacancy's formation energy to that of the added ion that is its cell's lowest in r²SCAN, with no interaction or barrier. Charge 0 wasn't searched, since all three traps of one electron that we tested gave it to the band in a larger cell. A hop moves the defect by over 1.5 Å, or changes which anions are bonded to each other. It keeps its charge all the way, and in r²SCAN has a barrier back of at least 0.15 eV. Ways on which the charge leaves for a band weren't aimed at, and don't count. A move of under 2.5 Å counts only if the ion both loses a metal and gains one. Changing places with an O was hardly searched. A hop may only cross the void that it's in, and leaving that can take several times as much, so the lowest doesn't show how mobile it is. Its hops were aimed at places between the film's atoms. Most leave its own site vacant, though an O may move in. Those by way of a second vacancy, which may be far lower, weren't searched. A hop's barrier is r²SCAN's highest saddle over the start, with no zero-point energy or correction for images. Where it has several, those within 0.1 eV of that one were tested too, and some lower ones, as where its prefactor is large. Its rate adds the waiting time over any of them that lengthens the wait by a quarter or more in some method. An untested one may still be the slowest. A rate is along that one way, and counts no time in any minimum but the start. A hop's end may fall further. A single hop may be undone, so these aren't the activation energies of diffusion. Climbing-image nudged elastic bands (NEBs) ran towards the likeliest neighbouring minima. A saddle was sought at each hump, and any that converged was relaxed down both sides, until saddles, or NEBs with no hump, joined the two ends, or a few rounds had run. The lowest hops found are given, with each sort of end in turn. Rates are from harmonic transition-state theory with quantum modes and no thermal expansion, times Skodje and Truhlar's tunnelling factor for a parabolic barrier. A prefactor is one saddle's rate divided by exp(−barrier/kT), so it includes the zero-point energy, which the barrier leaves out. Every method's rate has r²SCAN's prefactor, in which any other mode within 15 cm⁻¹ of zero counts as 15. The modes are the whole cell's, at the lower cutoff. Structures and charges are r²SCAN's. A way that was still unjoined after a few rounds of NEBs was dropped, unless those put it under every joined hop, in which case more were run. In, Ga and Zn count as bonded to O, F or N within 2.65, 2.35 and 2.5 Å, and to Cl within 0.35 more. Two anions are bonded within 2.1 Å, or 2.3 with Cl. A metal's count of O leaves out an added O₂. Its bond to O is broken or made if it passes that length by 0.15 Å on both sides.", "film's_making": "The film is modelled by 6 cubic, periodic and stoichiometric cells of 156 atoms, with no surface and no hydrogen of their own. A learned potential cooled each from a melt, at 10 K/ps from 1,900 to 700 K, at no pressure. 2 more of this film's cells were dropped for beginning to crystallise. r²SCAN relaxed the cells to zero pressure, though a cube keeps a shear stress of about 1 GPa, and aged them: it put a vacancy (neutral, and +2) or a proton at each O, or a hydride beside each metal atom, relaxed, undid that and relaxed again, and kept any form that was over 0.04 eV lower with no O–O or metal–metal bond. A wider search can still find lower ones. A sputtered or ALD film isn't made so, and its structure may differ.", "known_errors": "At 14 sites of seven such defects in two compositions, r²SCAN's search was repeated with about twice the starts and paths. Two, of F and Cl in an O's place, found lower starts and hadn't ended. Of the others' 14 lowest barriers, eight stayed within 0.05 eV, and six fell, by 3 to 23%, so a lower hop is often missed. Converged again in cells four times as large, in r²SCAN at the lower cutoff, 13 barriers moved by 0.06 eV (root mean square; 4% of their mean), and one of them by about 20%. Another, which moves 26 atoms, didn't converge there. At the same structures, 94 r²SCAN barriers, none of them O₂'s, differed in VASP by 0.05 eV (root mean square; 4% of their mean), and the oxide ion's by 9%. Against the RPA at the same structures, 131 barriers of F, Cl, N₂ and the oxide ion differed by 8% in r²SCAN, 4% in HSE06, 5% in DD-PBE0 and 14% in HISS (root mean squares, over their mean of 1.3 eV). These defects' prefactors weren't tested, and nor was the harmonic approximation.", "lab_check": "We know of no measured barrier or rate that is surely this defect's, so these values are unchecked.", "cell": {"atoms": "In12 Ga12 Zn48 O84", "side_Å": 12.52, "film's_density_g/cm³": 5.7}, "site": "cell 4, site 130 (InGaZn), an O that was chosen at random, apart from its cell's others, though its defect then led to a lower form of the cell", "charges": [{"charge": "+1", "start": {"it_is": "a fluoride ion", "its_anions": [{"atom": "F", "its_metals_(and_how_many_O_each_has)": "Zn at 1.98 Å (3 O), In at 2.19 Å (5 O)", "Bader_charge_e": -0.8}]}, "search": "18 relaxations at neighbouring places, 9 NEBs and 15 saddles, some of which may be the same", "hops": [{"hop": "F moves to another place", "its_move_Å": 3.02, "its_metals": {"kept": "none", "lost": "InZn", "gained": "GaZn2"}, "from_its_site_at_the_start_and_the_end_Å": [0.1, 2.9], "an_O_ends_within_1_Å_of_where_it_was": false, "saddles_on_the_way": 3, "film's_change": {"furthest_move": "F by 3.02 Å", "move_over_0.5_Å": "1 F, 1 Zn and 4 O", "bonds_broken": "1 In–O and 2 Zn–O", "bonds_made": "2 Zn–O"}, "saddle": {"its_unstable_mode_moves_most": "F", "its_anions": [{"atom": "F", "its_metals_(and_how_many_O_each_has)": "Zn at 1.95 Å (3 O), Ga at 2.16 Å (4 O)", "Bader_charge_e": -0.79}], "atoms_within_3.5_Å_of_the_moving_F_xyz": "F 0.00 0.00 0.00; Zn 1.74 -0.64 -0.59; Ga -1.79 -0.98 -0.70; O -1.40 0.15 -2.09; O 0.40 -0.28 2.51; Zn -0.31 2.60 0.49; O -1.64 -1.96 0.92; O 1.21 -1.61 -2.34; In -1.54 -0.89 2.70; Zn -0.11 -3.15 0.88; O 3.20 0.60 -0.52; O 1.23 3.03 -0.54; O -1.50 -2.59 -1.77", "imaginary_wavenumber_cm⁻¹": 87}, "end": {"it_is": "a fluoride ion", "its_anions": [{"atom": "F", "its_metals_(and_how_many_O_each_has)": "Zn at 1.88 Å (3 O), Zn at 2.07 Å (4 O), Ga at 2.23 Å (4 O)", "Bader_charge_e": -0.78}]}, "end_over_the_start_eV": {"r²SCAN": 0.62, "HSE06": 0.53, "DD-PBE0": 0.52, "HISS": 0.48, "HSE06, relaxed": 0.53}, "barrier_eV": {"r²SCAN": 0.9, "HSE06": 0.8, "DD-PBE0": 0.81, "HISS": 0.84, "HSE06, relaxed": 0.8}, "barrier's_range_across_methods": {"eV": 0.1, "percent_of_their_mean": 12}, "zero-point_change_eV": -0.02, "other_saddles_that_slow_it": [{"over_r²SCAN's_highest_eV": {"r²SCAN": -0.1, "HSE06": -0.03, "DD-PBE0": -0.02, "HISS": 0.01}, "imaginary_wavenumber_cm⁻¹": 122, "zero-point_change_eV": -0.02, "prefactor_THz": {"100 °C": 36.0, "250 °C": 34.0, "400 °C": 34.0}}], "rates": {"100 °C": {"prefactor_THz": 58.0, "log10_of_the_rate_per_second": {"r²SCAN": 1.6, "HSE06": 2.7, "DD-PBE0": 2.5, "HISS": 1.9, "HSE06, relaxed": 2.7}, "range_in_decades": 1.1}, "250 °C": {"prefactor_THz": 57.0, "log10_of_the_rate_per_second": {"r²SCAN": 5.0, "HSE06": 5.7, "DD-PBE0": 5.6, "HISS": 5.2, "HSE06, relaxed": 5.8}, "range_in_decades": 0.8}, "400 °C": {"prefactor_THz": 56.0, "log10_of_the_rate_per_second": {"r²SCAN": 6.9, "HSE06": 7.4, "DD-PBE0": 7.3, "HISS": 7.0, "HSE06, relaxed": 7.5}, "range_in_decades": 0.5}}, "notes": ["Its rates count the other saddle given too, while the barrier and the prefactor beside them are those of r²SCAN's highest alone. A height over it is from single points at both saddles, as the search left them, with spin tested only at a narrow gap. Relaxed HSE06 takes HSE06's."]}], "barriers_of_the_other_hops_that_were_found,_in_r²SCAN_at_the_lower_cutoff_eV": [1.13, 1.39, 2.13, 3.57]}], "note_on_the_runs": "A run of rough relaxations has up to four, with the time of all and the steps of the longest.", "run_times": ["rough r²SCAN relaxations of a search, in our DFT code, 5 runs (156 atoms): 269 to 1,275 s each on 4 vCPUs (AMD EPYC, Intel Xeon).", "rough r²SCAN bands, with their saddles and descents, in our DFT code, 9 runs (156 atoms): 622 to 3,109 s each on 4 vCPUs (AMD EPYC, AMD EPYC 9755, Intel Xeon).", "r²SCAN saddle search and single point, in our DFT code (156 atoms): 282 s on 8 vCPUs (AMD EPYC 9755).", "single points in HSE06, DD-PBE0, HISS, with the search for lower states, in our DFT code, 2 runs (156 atoms): 44 to 49 s each on one H100.", "HSE06 saddle search and single point, in our DFT code (156 atoms): 30 s on one H100.", "r²SCAN relaxation and single point, in our DFT code (156 atoms): 220 s on 8 vCPUs (AMD EPYC 9755).", "HSE06 relaxation and single point, in our DFT code (156 atoms): 41 s on one H100.", "the whole cell's rough r²SCAN force constants, by finite differences, in our DFT code, 4 runs (156 atoms): 173 to 222 s each on one H100.", "single points in r²SCAN, HSE06, DD-PBE0, HISS, with the search for lower states, in our DFT code, 3 runs (156 atoms): 41 to 67 s each on one H100."]}